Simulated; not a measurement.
{"material": "P4₂/mnm MnF₂(100) on R-3c Al₂O₃(01-12)", "family": "junctions of semiconductors and insulators", "design": {"substrate": "Al2O3", "film": "MnF2", "fit": 1}, "method": "One abrupt interface between two stoichiometric slabs in vacuum, at 0 K, with the film strained to the substrate. Indices are on the axes of each space group's standard setting. Each crystal was relaxed beforehand in r²SCAN+rVV10 in VASP. The learned potential PET-MAD ranked its faces and endings, and with D3 chose the arrangement, and but for magnetic metals and some other magnets set the film's thinning and inner displacements and each slab's far face, which DFT holds as they are. r²SCAN+rVV10 in our DFT code (PAW, 480 eV, dipole correction) relaxed up to 6 Å on each side of the interface, and the same atoms of each slab alone, for up to three pairs of endings. The values are those of the pair with the highest work of separation less the cost of its two cuts, which is the potential's less what the bare slabs gain in DFT. Band edges are those of the unstrained bulk crystals in HSE06, plus any spin–orbit shift from r²SCAN in VASP, lined up by the atoms' potentials in each slab's middle, and followed to the interface along any field there.", "check_against_measurements": {"summary": "The valence offsets were compared with published measurements on 103 pairs, whatever face was measured, and the conduction offsets on 40, many of them derived from measured gaps. They were 0.91 and 0.93 eV off (root mean square). Half of the valence offsets were within 0.38 eV, but 19 missed by over 1 eV, and the worst by 3.9 eV. Sorted afterwards, those with a face that is said to be made neutral by a partly filled plane, or with a warning of a field, did no better than predicting no change, and those with a gap of over 6 eV were about 1.2 eV off. The work and the dipole are unchecked. About a fifth of the library was added after this comparison: most of its magnets, ordered alloys and semimetals, every crystal of over 24 atoms, and those with Pr, Nd or a noble gas.", "properties": {"valence offset": {"bar": "missed, with a mean error in a change of 0.92 eV, against a bar of 0.35 and 1.76 for predicting no change", "least_change_taken_as_resolved": "0.95 eV"}, "conduction offset": {"bar": "missed, with a mean error in a change of 0.70 eV, against a bar of 0.35 and 1.42 for predicting no change", "least_change_taken_as_resolved": "0.95 eV"}}}, "known_limit": "Our DFT code often warns that a k-mesh, which is shifted off Γ, lacks the crystal's symmetry. For 107 bulk crystals with that warning, the HSE06 gaps were within 0.1 eV of VASP's. Its effect on the slabs is untested.", "warnings": ["HSE06 can miss a magnet's gap by over 1 eV. It makes those of iron(III)'s and chromium(III)'s oxides too wide, and those of manganese(II)'s compounds too narrow.", "Nothing tests how far the two crystals would react in time, or whether this interface could be grown. Other faces, endings or oxygen contents can give very different values."], "caution": "Some of these results are doubtful; see the notes after them.", "substrate": {"formula": "Al2O3", "space_group": "R-3c", "lattice_lengths_A": [4.749, 4.749, 12.952], "face": "(01-12)", "cells_in_the_ending": 1, "outer_planes_before_relaxing": "O₂, Al₂ at 0.4 Å, O₂ at 1.1 Å, Al₂ at 1.8 Å", "on_the_relaxed_bare_face": "each element's outermost atom lies at a depth of 0.0 Å for O and 0.4 Å for Al", "hse06_gap_eV": 8.2, "r2scan_rvv10_gap_without_spin_orbit_coupling_eV": 7.18, "spin_orbit_coupling_included": false, "bare_ionisation_energy_eV": 8.26, "bare_electron_affinity_eV": 0.07}, "film": {"formula": "MnF2", "space_group": "P4_2/mnm", "lattice_lengths_A": [4.835, 4.835, 3.29], "face": "(100)", "cells_in_the_ending": 1, "outer_planes_before_relaxing": "F, Mn at 0.9 Å, F at 1.9 Å, F at 2.4 Å", "on_the_relaxed_bare_face": "each element's outermost atom lies at a depth of 0.0 Å for F and 0.9 Å for Mn", "space_group_note": "The group is that without the spins. The cell was relaxed in a magnetic order of lower symmetry.", "note": "The lattice lengths are the unstrained crystal's, and the bare levels the strained film's.", "hse06_gap_eV": 4.82, "r2scan_rvv10_gap_without_spin_orbit_coupling_eV": 2.88, "spin_orbit_coupling_included": false, "bare_ionisation_energy_eV": 7.31, "bare_electron_affinity_eV": 2.49}, "fit": "3 cells of MnF₂(100) on 2 of Al₂O₃(01-12), with [010] along [2-1-10], in 48.6 Å² and 172 atoms; the film is strained by +3.6% and −1.8% in the plane and −1.0% along its normal", "values": {"valence_offset_eV": 1.82, "conduction_offset_eV": -1.56, "work_of_separation_J_per_m2": 1.84, "shortest_distance_across_A": 1.75, "interface_dipole_eV": 0.87, "alignment": "straddling (type I), with the lower conduction edge in MnF₂ and the higher valence edge in MnF₂"}, "standard_errors": {}, "definitions": {"valence_offset_eV": "The film's valence edge less the substrate's.", "conduction_offset_eV": "The film's conduction edge less the substrate's.", "work_of_separation_J_per_m2": "The energy to part the interface into two relaxed slabs, with the film still strained.", "shortest_distance_across_A": "The shortest distance between an atom of the substrate and one of the film.", "interface_dipole_eV": "How far joining raises the film's levels against the substrate's, from where a common vacuum level puts them."}, "search": ["the learned potential PET-MAD, with D3's dispersion, relaxed 32 placings, and has a work of separation of 1.32 J/m² for this one", "Al₂O₃ ends, before relaxing and in one cell of its face, in O₂, Al₂ at 0.4 Å, O₂ at 1.1 Å, Al₂ at 1.8 Å", "MnF₂ ends, before relaxing and in one cell of its face, in F, Mn at 0.9 Å, F at 1.9 Å, F at 2.4 Å", "the potential has no spin, and was given Zn in place of Mn", "in the search, magnetic MnF₂ kept its bulk's structure throughout"], "other_endings": [], "bonding": "shortest distance across 1.75 Å (F–Al, the film's atom first); contacts within 1.17 times their covalent radii and 0.7 Å of both atoms' shortest: F–Al 6.2 per nm² at 1.75–1.80 Å, Mn–O 8.2 per nm² at 2.10–2.33 Å, Mn–Al 2.1 per nm² at 2.84 Å", "magnetism": ["bulk MnF₂ is antiferromagnetic, with 4.6 µB on Mn, which came lowest from 7 collinear starts in VASP's r²SCAN before it was relaxed, by 15 meV for each magnetic atom; longer and non-collinear orders weren't tried, and the real crystal's may differ", "in our DFT code's spheres, which differ from VASP's, its magnetic atoms nearest the interface have 4.1 to 4.2 µB on Mn, against 4.1 µB on Mn at the bare face; inside the slab they have 4.2 µB on Mn", "MnF₂'s cells are counted as magnetic ones, and its slab's moments needn't cancel", "with spins started as in the bulk, the joined cell has 0.0 µB, and its parts 0.0"], "moments_of_the_structures_atoms_bohr_magnetons": [0.0, 0.0, 0.0, 0.0, 0.0, 0.0, -0.0, -0.0, -0.0, -0.0, 0.0, 0.0, -0.0, -0.0, 0.0, 0.0, -0.0, 0.0, -0.0, -0.0, 0.0, 0.0, -0.0, 0.0, -0.0, -0.0, -0.0, 0.0, -0.0, 0.0, -0.0, -0.0, 0.0, -0.0, 0.0, 0.0, 0.0, 0.0, 0.0, 0.0, 0.0, 0.0, 0.0, 0.0, 0.0, 0.0, 0.0, 0.0, 0.03, 0.04, 0.0, 0.0, -0.0, 0.0, 0.0, 0.0, 0.0, -0.0, -0.0, -0.0, 0.0, 0.0, 0.0, -0.0, -0.0, -0.0, 0.0, -0.0, -0.0, -0.0, 0.0, 0.0, -0.0, -0.0, -0.0, -0.0, -0.0, 0.0, 0.0, -0.0, -0.0, -0.0, 0.0, 0.0, 0.0, 0.0, 0.0, 0.0, 0.0, 0.0, 0.0, 0.0, 0.0, 0.0, 0.0, 0.0, 0.0, 0.0, 0.03, 0.03, -0.06, -4.15, -0.01, 0.01, 4.17, 0.02, -0.02, -4.17, -0.02, 0.02, 4.17, 0.02, -0.02, -4.17, -0.02, 0.02, 4.17, 0.02, -0.02, -4.18, -0.04, 0.04, 4.11, 0.04, -0.06, -4.15, -0.01, 0.01, 4.17, 0.02, -0.02, -4.17, -0.02, 0.02, 4.17, 0.02, -0.02, -4.17, -0.02, 0.02, 4.17, 0.02, -0.03, -4.19, -0.01, 0.03, 4.13, 0.05, -0.06, -4.15, -0.01, 0.01, 4.17, 0.02, -0.02, -4.17, -0.02, 0.02, 4.17, 0.02, -0.02, -4.17, -0.02, 0.02, 4.17, 0.02, -0.02, -4.16, -0.02, 0.04, 4.17, 0.02], "structure": {"cell_A": [[4.749, 0.0, 0.0], [0.0, 10.229, 0.0], [0.0, 0.0, 50.4]], "symbols": "O O Al Al O O Al Al O O O O Al Al O O Al Al O O O O Al Al O O Al Al O O O O Al Al O O Al Al O O O O Al Al O O Al Al O O O O Al Al O O Al Al O O O O Al Al O O Al Al O O O O Al Al O O Al Al O O O O Al Al O O Al Al O O O O Al Al O O Al Al O O F Mn F F Mn F F Mn F F Mn F F Mn F F Mn F F Mn F F Mn F F Mn F F Mn F F Mn F F Mn F F Mn F F Mn F F Mn F F Mn F F Mn F F Mn F F Mn F F Mn F F Mn F F Mn F F Mn F F Mn F", "substrate_atoms": 100, "positions_from_the_learned_potential_A": [[3.14, 1.02, 7.28], [3.98, 3.57, 7.28], [4.61, 0.12, 7.69], [2.51, 2.68, 7.69], [1.44, 4.15, 8.2], [0.93, 1.6, 8.2], [2.36, 0.47, 8.97], [0.02, 3.03, 8.97], [4.01, 4.85, 9.42], [3.11, 2.29, 9.42], [0.74, 3.12, 10.7], [1.64, 0.56, 10.7], [2.38, 2.35, 11.08], [4.75, 4.91, 11.09], [3.83, 1.23, 11.79], [3.29, 3.79, 11.79], [0.0, 2.68, 12.5], [2.37, 0.12, 12.5], [1.65, 1.91, 12.86], [0.73, 4.47, 12.86], [3.1, 0.21, 14.2], [4.02, 2.76, 14.2], [4.75, 4.55, 14.56], [2.37, 2.0, 14.56], [1.45, 3.44, 15.26], [0.92, 0.88, 15.26], [2.37, 4.88, 15.97], [0.0, 2.32, 15.97], [4.02, 4.11, 16.33], [3.1, 1.56, 16.33], [0.73, 2.41, 17.67], [1.65, 4.97, 17.67], [2.37, 1.64, 18.03], [4.75, 4.2, 18.03], [3.82, 0.54, 18.74], [3.29, 3.08, 18.74], [4.73, 1.96, 19.5], [2.38, 4.52, 19.45], [1.63, 1.22, 19.85], [0.73, 3.74, 19.81], [3.11, 4.57, 21.16], [3.99, 2.07, 21.25], [0.02, 3.81, 21.51], [2.34, 1.31, 21.6], [1.37, 2.8, 22.35], [1.02, 0.19, 22.35], [2.4, 4.32, 22.96], [4.75, 1.63, 23.26], [3.72, 3.24, 23.66], [3.33, 0.5, 23.56], [3.14, 6.13, 7.28], [3.98, 8.69, 7.28], [4.61, 5.24, 7.69], [2.51, 7.79, 7.69], [1.44, 9.27, 8.2], [0.93, 6.71, 8.2], [2.36, 5.59, 8.97], [0.02, 8.15, 8.97], [4.01, 9.96, 9.42], [3.11, 7.41, 9.42], [0.74, 8.23, 10.7], [1.64, 5.68, 10.7], [2.38, 7.46, 11.08], [4.75, 10.02, 11.09], [3.83, 6.35, 11.79], [3.29, 8.91, 11.79], [0.0, 7.79, 12.5], [2.37, 5.23, 12.5], [1.65, 7.02, 12.86], [0.73, 9.58, 12.86], [3.1, 5.32, 14.2], [4.02, 7.88, 14.2], [4.75, 9.67, 14.56], [2.37, 7.11, 14.56], [1.45, 8.55, 15.26], [0.92, 6.0, 15.26], [2.37, 10.0, 15.97], [0.0, 7.44, 15.97], [4.02, 9.23, 16.33], [3.1, 6.67, 16.33], [0.73, 7.53, 17.67], [1.65, 10.08, 17.67], [2.37, 6.76, 18.03], [4.75, 9.32, 18.03], [3.83, 5.63, 18.71], [3.29, 8.22, 18.7], [0.01, 7.09, 19.41], [2.38, 9.66, 19.47], [1.65, 6.3, 19.76], [0.73, 8.9, 19.8], [3.13, 9.78, 21.14], [3.99, 7.13, 21.0], [0.03, 9.04, 21.54], [2.39, 6.4, 21.46], [1.46, 7.82, 22.1], [0.91, 5.31, 22.15], [2.47, 9.18, 22.89], [4.69, 6.78, 22.68], [4.04, 8.38, 23.13], [3.2, 5.98, 23.23], [3.89, 3.3, 43.12], [0.07, 5.01, 42.18], [1.0, 3.3, 41.24], [3.38, 5.01, 40.72], [2.45, 3.3, 39.79], [1.51, 5.01, 38.85], [3.89, 3.3, 38.33], [0.07, 5.01, 37.39], [1.0, 3.3, 36.45], [3.38, 5.01, 35.94], [2.45, 3.3, 35.0], [1.51, 5.01, 34.06], [3.89, 3.3, 33.55], [0.07, 5.01, 32.61], [1.0, 3.3, 31.67], [3.38, 5.01, 31.15], [2.45, 3.3, 30.21], [1.51, 5.01, 29.28], [3.89, 3.3, 28.76], [0.07, 5.01, 27.82], [1.0, 3.3, 26.88], [3.38, 5.01, 26.37], [2.45, 3.3, 25.43], [1.51, 5.01, 24.49], [3.89, 6.71, 43.12], [0.07, 8.42, 42.18], [1.0, 6.71, 41.24], [3.38, 8.42, 40.72], [2.45, 6.71, 39.79], [1.51, 8.42, 38.85], [3.89, 6.71, 38.33], [0.07, 8.42, 37.39], [1.0, 6.71, 36.45], [3.38, 8.42, 35.94], [2.45, 6.71, 35.0], [1.51, 8.42, 34.06], [3.89, 6.71, 33.55], [0.07, 8.42, 32.61], [1.0, 6.71, 31.67], [3.38, 8.42, 31.15], [2.45, 6.71, 30.21], [1.51, 8.42, 29.28], [3.89, 6.71, 28.76], [0.07, 8.42, 27.82], [1.0, 6.71, 26.88], [3.38, 8.42, 26.37], [2.45, 6.71, 25.43], [1.51, 8.42, 24.49], [3.89, 10.12, 43.12], [0.07, 1.6, 42.18], [1.0, 10.12, 41.24], [3.38, 1.6, 40.72], [2.45, 10.12, 39.79], [1.51, 1.6, 38.85], [3.89, 10.12, 38.33], [0.07, 1.6, 37.39], [1.0, 10.12, 36.45], [3.38, 1.6, 35.94], [2.45, 10.12, 35.0], [1.51, 1.6, 34.06], [3.89, 10.12, 33.55], [0.07, 1.6, 32.61], [1.0, 10.12, 31.67], [3.38, 1.6, 31.15], [2.45, 10.12, 30.21], [1.51, 1.6, 29.28], [3.89, 10.12, 28.76], [0.07, 1.6, 27.82], [1.0, 10.12, 26.88], [3.38, 1.6, 26.37], [2.45, 10.12, 25.43], [1.51, 1.6, 24.49]], "relaxed_positions_A": [[3.14, 1.02, 7.28], [3.98, 3.57, 7.28], [4.61, 0.12, 7.69], [2.51, 2.68, 7.69], [1.44, 4.15, 8.2], [0.93, 1.6, 8.2], [2.36, 0.47, 8.97], [0.02, 3.03, 8.97], [4.01, 4.85, 9.42], [3.11, 2.29, 9.42], [0.74, 3.12, 10.7], [1.64, 0.56, 10.7], [2.38, 2.35, 11.08], [4.75, 4.91, 11.09], [3.83, 1.23, 11.79], [3.29, 3.79, 11.79], [0.0, 2.68, 12.5], [2.37, 0.12, 12.5], [1.65, 1.91, 12.86], [0.73, 4.47, 12.86], [3.1, 0.21, 14.2], [4.02, 2.76, 14.2], [4.75, 4.55, 14.56], [2.37, 2.0, 14.56], [1.45, 3.44, 15.26], [0.92, 0.88, 15.26], [2.37, 4.88, 15.97], [0.0, 2.32, 15.97], [4.02, 4.11, 16.33], [3.1, 1.56, 16.33], [0.73, 2.41, 17.67], [1.65, 4.97, 17.67], [2.37, 1.64, 18.03], [4.75, 4.2, 18.03], [3.83, 0.53, 18.74], [3.29, 3.08, 18.74], [4.75, 1.97, 19.47], [2.37, 4.51, 19.45], [1.64, 1.2, 19.83], [0.72, 3.75, 19.83], [3.09, 4.6, 21.16], [4.01, 2.04, 21.17], [-0.03, 3.79, 21.56], [2.37, 1.27, 21.56], [1.42, 2.71, 22.28], [0.93, 0.14, 22.25], [2.37, 4.2, 22.94], [4.73, 1.61, 23.0], [3.93, 3.34, 23.35], [3.15, 0.73, 23.3], [3.14, 6.13, 7.28], [3.98, 8.69, 7.28], [4.61, 5.24, 7.69], [2.51, 7.79, 7.69], [1.44, 9.27, 8.2], [0.93, 6.71, 8.2], [2.36, 5.59, 8.97], [0.02, 8.15, 8.97], [4.01, 9.96, 9.42], [3.11, 7.41, 9.42], [0.74, 8.23, 10.7], [1.64, 5.68, 10.7], [2.38, 7.46, 11.08], [4.75, 10.02, 11.09], [3.83, 6.35, 11.79], [3.29, 8.91, 11.79], [0.0, 7.79, 12.5], [2.37, 5.23, 12.5], [1.65, 7.02, 12.86], [0.73, 9.58, 12.86], [3.1, 5.32, 14.2], [4.02, 7.88, 14.2], [4.75, 9.67, 14.56], [2.37, 7.11, 14.56], [1.45, 8.55, 15.26], [0.92, 6.0, 15.26], [2.37, 10.0, 15.97], [0.0, 7.44, 15.97], [4.02, 9.23, 16.33], [3.1, 6.67, 16.33], [0.73, 7.53, 17.67], [1.65, 10.08, 17.67], [2.37, 6.76, 18.03], [4.75, 9.32, 18.03], [3.82, 5.64, 18.73], [3.29, 8.2, 18.72], [-0.0, 7.08, 19.4], [2.37, 9.65, 19.44], [1.63, 6.3, 19.8], [0.73, 8.87, 19.81], [3.09, 9.7, 21.13], [3.99, 7.14, 21.05], [-0.01, 8.99, 21.51], [2.36, 6.38, 21.49], [1.43, 7.79, 22.22], [0.91, 5.28, 22.26], [2.4, 9.27, 22.9], [4.68, 6.75, 22.69], [3.99, 8.38, 23.23], [3.17, 5.95, 23.29], [4.7, 3.64, 42.92], [0.88, 5.35, 41.98], [1.82, 3.64, 41.04], [4.19, 5.35, 40.52], [3.26, 3.64, 39.58], [2.33, 5.35, 38.65], [4.7, 3.64, 38.13], [0.88, 5.35, 37.19], [1.82, 3.64, 36.25], [4.19, 5.35, 35.74], [3.26, 3.64, 34.8], [2.33, 5.35, 33.86], [4.7, 3.64, 33.34], [0.88, 5.35, 32.41], [1.82, 3.64, 31.47], [4.19, 5.35, 30.95], [3.26, 3.64, 30.01], [2.31, 5.39, 29.12], [4.65, 3.71, 28.51], [0.9, 5.37, 27.6], [1.95, 3.66, 26.96], [4.18, 5.53, 26.03], [3.6, 3.66, 25.42], [1.72, 4.17, 24.57], [4.7, 7.05, 42.92], [0.88, 8.76, 41.98], [1.82, 7.05, 41.04], [4.19, 8.76, 40.52], [3.26, 7.05, 39.58], [2.33, 8.76, 38.65], [4.7, 7.05, 38.13], [0.88, 8.76, 37.19], [1.82, 7.05, 36.25], [4.19, 8.76, 35.74], [3.26, 7.05, 34.8], [2.33, 8.76, 33.86], [4.7, 7.05, 33.34], [0.88, 8.76, 32.41], [1.82, 7.05, 31.47], [4.19, 8.76, 30.95], [3.26, 7.05, 30.01], [2.33, 8.73, 29.07], [4.71, 7.05, 28.51], [0.88, 8.75, 27.58], [1.77, 7.02, 26.56], [4.11, 8.75, 26.14], [3.14, 7.19, 25.04], [1.89, 8.95, 24.59], [4.7, 10.46, 42.92], [0.88, 1.94, 41.98], [1.82, 10.46, 41.04], [4.19, 1.94, 40.52], [3.26, 10.46, 39.58], [2.33, 1.94, 38.65], [4.7, 10.46, 38.13], [0.88, 1.94, 37.19], [1.82, 10.46, 36.25], [4.19, 1.94, 35.74], [3.26, 10.46, 34.8], [2.33, 1.94, 33.86], [4.7, 10.46, 33.34], [0.88, 1.94, 32.41], [1.82, 10.46, 31.47], [4.19, 1.94, 30.95], [3.26, 10.46, 30.01], [2.27, 1.93, 29.2], [4.7, 10.43, 28.54], [0.92, 1.95, 27.67], [1.88, 10.48, 26.81], [3.89, 1.99, 26.54], [3.35, 10.55, 25.35], [0.56, 1.32, 24.64]], "largest_force_eV_per_A": 0.086}, "notes_on_the_results": {"warnings": ["The joined cell has rearranged, moving an atom of F in MnF₂ by 1.9 Å, and another search could end elsewhere.", "The crystals have begun to react or mix, and the values include that. These atoms have lost at least half of their shortest bonds to their own crystal, and are bonded to the other: 2 F of MnF₂ (from Mn to Al)."]}, "run_times": ["structure search with the learned potential PET-MAD and D3 (172 atoms): 483 s on 16 vCPUs (AMD EPYC).", "r²SCAN+rVV10 potentials and edges of a bulk crystal in our DFT code, 2 runs (6 to 10 atoms): 6 to 8 s each on 16 vCPUs (AMD EPYC).", "HSE06 band edges of a bulk crystal in our DFT code, 2 runs (6 to 10 atoms): 20 s each on 16 vCPUs (Intel Xeon).", "r²SCAN+rVV10 relaxation of a slab in our DFT code, 4 runs (72 to 172 atoms): 109 to 1,895 s each on 16 vCPUs (AMD EPYC, Intel Xeon).", "r²SCAN+rVV10 single point of a slab in our DFT code, 3 runs (72 to 172 atoms): 41 to 246 s each on 16 vCPUs (AMD EPYC)."]}